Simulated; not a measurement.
{"material": "R-3m AgScO₂(0001) on R3m MoS₂(0001)", "family": "junctions of semiconductors and insulators", "design": {"substrate": "MoS2 R3m", "film": "AgScO2", "fit": 1}, "method": "One abrupt interface between two stoichiometric slabs in vacuum, at 0 K, with the film strained to the substrate. Indices are on the axes of each space group's standard setting. Each crystal was relaxed beforehand in r²SCAN+rVV10 in VASP. The learned potential PET-MAD ranked its faces and endings, and with D3 chose the arrangement, and but for magnetic metals and some other magnets set the film's thinning and inner displacements and each slab's far face, which DFT holds as they are. r²SCAN+rVV10 in our DFT code (PAW, 480 eV, dipole correction) relaxed up to 6 Å on each side of the interface, and the same atoms of each slab alone, for up to three pairs of endings. The values are those of the pair with the highest work of separation less the cost of its two cuts, which is the potential's less what the bare slabs gain in DFT. Band edges are those of the unstrained bulk crystals in HSE06, plus any spin–orbit shift from r²SCAN in VASP, lined up by the atoms' potentials in each slab's middle, and followed to the interface along any field there.", "check_against_measurements": {"summary": "The valence offsets were compared with published measurements on 103 pairs, whatever face was measured, and the conduction offsets on 40, many of them derived from measured gaps. They were 0.91 and 0.93 eV off (root mean square). Half of the valence offsets were within 0.38 eV, but 19 missed by over 1 eV, and the worst by 3.9 eV. Sorted afterwards, those with a face that is said to be made neutral by a partly filled plane, or with a warning of a field, did no better than predicting no change, and those with a gap of over 6 eV were about 1.2 eV off. The work and the dipole are unchecked. About a fifth of the library was added after this comparison: most of its magnets, ordered alloys and semimetals, every crystal of over 24 atoms, and those with Pr, Nd or a noble gas.", "properties": {"valence offset": {"bar": "missed, with a mean error in a change of 0.92 eV, against a bar of 0.35 and 1.76 for predicting no change", "least_change_taken_as_resolved": "0.95 eV"}, "conduction offset": {"bar": "missed, with a mean error in a change of 0.70 eV, against a bar of 0.35 and 1.42 for predicting no change", "least_change_taken_as_resolved": "0.95 eV"}}}, "known_limit": "Our DFT code often warns that a k-mesh, which is shifted off Γ, lacks the crystal's symmetry. For 107 bulk crystals with that warning, the HSE06 gaps were within 0.1 eV of VASP's. Its effect on the slabs is untested.", "warnings": ["Nothing tests how far the two crystals would react in time, or whether this interface could be grown. Other faces, endings or oxygen contents can give very different values."], "caution": "Some of these results are doubtful; see the notes after them.", "substrate": {"formula": "MoS2", "space_group": "R3m", "lattice_lengths_A": [3.178, 3.178, 18.608], "face": "(0001)", "cells_in_the_ending": 1, "outer_planes_before_relaxing": "S, Mo at 1.6 Å", "on_the_relaxed_bare_face": "each element's outermost atom lies at a depth of 0.0 Å for S and 1.6 Å for Mo", "hse06_gap_eV": 1.41, "r2scan_rvv10_gap_without_spin_orbit_coupling_eV": 1.02, "spin_orbit_coupling_included": true, "bare_ionisation_energy_eV": 5.74, "bare_electron_affinity_eV": 4.33}, "film": {"formula": "AgScO2", "space_group": "R-3m", "lattice_lengths_A": [3.199, 3.199, 18.572], "face": "(0001)", "cells_in_the_ending": 2, "outer_planes_before_relaxing": "Ag, O₂ at 2.1 Å", "on_the_relaxed_bare_face": "each element's outermost atom lies at a depth of 0.0 Å for Ag, 1.4 Å for O and 2.4 Å for Sc", "note": "The lattice lengths are the unstrained crystal's, and the bare levels the strained film's.", "hse06_gap_eV": 3.52, "r2scan_rvv10_gap_without_spin_orbit_coupling_eV": 2.52, "spin_orbit_coupling_included": true, "bare_ionisation_energy_eV": 4.52, "bare_electron_affinity_eV": 0.99}, "fit": "2 cells of AgScO₂(0001) on 2 of MoS₂(0001), with [11-20] along [1-210], in 17.5 Å² and 48 atoms; the film is strained by −0.7% and −0.7% in the plane and +0.4% along its normal", "values": {"valence_offset_eV": 0.53, "conduction_offset_eV": 2.65, "work_of_separation_J_per_m2": 1.04, "shortest_distance_across_A": 2.32, "interface_dipole_eV": -0.69, "alignment": "staggered (type II), with the lower conduction edge in MoS₂ and the higher valence edge in AgScO₂"}, "standard_errors": {}, "definitions": {"valence_offset_eV": "The film's valence edge less the substrate's.", "conduction_offset_eV": "The film's conduction edge less the substrate's.", "work_of_separation_J_per_m2": "The energy to part the interface into two relaxed slabs, with the film still strained.", "shortest_distance_across_A": "The shortest distance between an atom of the substrate and one of the film.", "interface_dipole_eV": "How far joining raises the film's levels against the substrate's, from where a common vacuum level puts them."}, "search": ["the learned potential PET-MAD, with D3's dispersion, relaxed 32 placings, and has a work of separation of 1.13 J/m² for this one", "MoS₂ ends, before relaxing and in one cell of its face, in S, Mo at 1.6 Å", "AgScO₂(0001) is made neutral by a partly filled outer plane, and ends, before relaxing and in 2 cells of its face, in Ag, O₂ at 2.1 Å"], "other_endings": [], "bonding": "shortest distance across 2.32 Å (Ag–S, the film's atom first); contacts within 1.17 times their covalent radii and 0.7 Å of both atoms' shortest: Ag–S 5.7 per nm² at 2.32 Å", "structure": {"cell_A": [[3.178, 0.0, 0.0], [0.0, 5.504, 0.0], [0.0, 0.0, 56.0]], "symbols": "S Mo S S Mo S S Mo S S Mo S S Mo S S Mo S S Mo S S Mo S Ag O O Sc Sc O O Ag Ag O O Sc Sc O O Ag Ag O O Sc Sc O O Ag", "substrate_atoms": 24, "positions_from_the_learned_potential_A": [[1.59, 0.93, 7.31], [1.59, 2.76, 8.87], [1.59, 0.93, 10.42], [3.18, 0.0, 13.45], [3.18, 1.83, 15.01], [0.0, 0.0, 16.56], [-0.0, 1.83, 19.66], [1.59, 0.92, 21.21], [0.0, 1.83, 22.77], [1.6, 0.9, 25.78], [1.6, 2.75, 27.33], [1.61, 0.9, 28.87], [3.18, 3.68, 7.31], [3.18, 0.01, 8.87], [3.18, 3.68, 10.42], [1.59, 2.75, 13.45], [1.59, 4.59, 15.01], [1.59, 2.75, 16.56], [1.59, 4.59, 19.66], [3.18, 3.67, 21.21], [1.59, 4.59, 22.77], [0.01, 3.65, 25.76], [0.02, 5.47, 27.33], [0.01, 3.65, 28.88], [1.64, 4.5, 48.69], [1.64, 2.79, 47.2], [0.05, 0.0, 47.28], [1.64, 0.96, 46.26], [0.05, 3.67, 46.13], [1.64, 4.64, 45.16], [0.05, 1.83, 45.17], [0.05, 1.85, 43.1], [1.63, 4.61, 43.1], [0.05, 1.86, 41.03], [1.63, 4.61, 41.03], [0.05, 0.02, 39.99], [1.63, 2.77, 39.99], [0.05, 3.69, 38.96], [1.63, 0.94, 38.96], [1.63, 0.94, 36.89], [0.05, 3.69, 36.89], [1.64, 0.89, 34.86], [0.05, 3.72, 34.83], [1.63, 4.59, 33.7], [0.05, 1.86, 33.88], [1.64, 2.73, 32.82], [0.05, 0.07, 32.74], [1.62, 1.17, 31.22]], "relaxed_positions_A": [[1.59, 0.93, 7.31], [1.59, 2.76, 8.87], [1.59, 0.93, 10.42], [3.18, 0.0, 13.45], [3.18, 1.83, 15.01], [0.0, 0.0, 16.56], [0.0, 1.83, 19.66], [1.59, 0.92, 21.21], [0.0, 1.83, 22.77], [1.61, 0.94, 25.83], [1.61, 2.78, 27.38], [1.61, 0.94, 28.93], [3.18, 3.68, 7.31], [3.18, 0.01, 8.87], [3.18, 3.68, 10.42], [1.59, 2.75, 13.45], [1.59, 4.59, 15.01], [1.59, 2.75, 16.56], [1.59, 4.59, 19.66], [3.18, 3.67, 21.21], [1.59, 4.59, 22.77], [0.02, 3.69, 25.82], [0.02, 5.52, 27.38], [0.02, 3.69, 28.94], [1.63, 4.47, 48.71], [1.63, 2.76, 47.21], [0.04, -0.02, 47.3], [1.63, 0.93, 46.27], [0.04, 3.64, 46.15], [1.63, 4.61, 45.18], [0.04, 1.8, 45.19], [0.04, 1.83, 43.12], [1.63, 4.58, 43.12], [0.04, 1.83, 41.05], [1.63, 4.58, 41.05], [0.04, -0.01, 40.01], [1.63, 2.75, 40.01], [0.04, 3.66, 38.97], [1.63, 0.91, 38.97], [1.63, 0.91, 36.9], [0.04, 3.66, 36.9], [1.63, 0.85, 34.85], [0.04, 3.7, 34.82], [1.63, 4.55, 33.71], [0.04, 1.84, 33.91], [1.63, 2.69, 32.8], [0.04, 0.04, 32.7], [1.62, 1.08, 31.24]], "largest_force_eV_per_A": 0.068}, "notes_on_the_results": {"warnings": ["Alone, the slab of AgScO₂ has states deep in its gap, as a face that isn't fully reconstructed does. Its bare levels, the dipole and the work may therefore be far from a real surface's, and so may the line-up where the crystals hardly bond.", "The joined cell has rearranged, moving an atom of Ag in AgScO₂ by 1.8 Å, and another search could end elsewhere.", "Alone, the slab of AgScO₂ has rearranged, moving an atom of Ag by 1.8 Å, much as in the joined cell. Its bare levels are that slab's, and the work is measured against it."]}, "run_times": ["structure search with the learned potential PET-MAD and D3 (48 atoms): 107 s on 16 vCPUs (AMD EPYC).", "r²SCAN+rVV10 potentials and edges of a bulk crystal in our DFT code, 2 runs (3 to 4 atoms): 5 to 9 s each on 16 vCPUs (AMD EPYC).", "HSE06 band edges of a bulk crystal in our DFT code, 2 runs (3 to 4 atoms): 9 to 17 s each on 16 vCPUs (AMD EPYC).", "r²SCAN+rVV10 relaxation of a slab in our DFT code, 3 runs (24 to 48 atoms): 26 to 249 s each on 16 vCPUs (AMD EPYC).", "r²SCAN+rVV10 single point of a slab in our DFT code, 3 runs (24 to 48 atoms): 16 to 61 s each on 16 vCPUs (Intel Xeon)."]}